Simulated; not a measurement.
{"formula": "LaSiF7", "space_group": "P2_1/m", "property": "Bader charges", "method": {"name": "r²SCAN, with Bader's analysis of the density", "program": "our DFT code", "known_error": "In our tests on over 100 crystals, our DFT code's and VASP's mean charges of an element differed by 0.01 e in the median, and by about 0.3 e at most, in perchlorates, where our DFT code's match a calculation with all the electrons."}, "notes": ["Sites are numbered by element in the order of the structure's list, and are given only where an element's atoms differ by 0.05 e or more.", "A Bader charge is not an oxidation state: in a salt it's usually smaller, and in an alloy it also counts how the atoms share the space.", "Our own script averages the atoms' charges, and gives any maximum of the density on a bond between two like atoms of a non-metal or metalloid to those atoms.", "The remaining notes are on the crystal's structure and ground state.", "The gap of a halide in r²SCAN is typically 25 to 35% too narrow, by our tests."], "values": {"mean_charges_e": {"La": 2.46, "Si": 3.43, "F": -0.84}, "charges_of_unlike_sites_e": {"F1": -0.85, "F2": -0.85, "F3": -0.8, "F4": -0.85, "F5": -0.85}, "mean_basin_volumes_Å3": {"La": 17.4, "Si": 2.3, "F": 13.8}}, "structure": {"cell": {"a": 6.22, "b": 4.983, "c": 7.948, "beta": 101.75}, "sites": [["La", "2e", 0.1689, 0.25, 0.1838], ["Si", "2e", 0.3025, 0.25, 0.7155], ["F", "2e", 0.2628, 0.25, 0.4991], ["F", "2e", 0.343, 0.25, 0.9341], ["F", "2e", 0.8862, 0.25, 0.9368], ["F", "4f", 0.108, 0.0121, 0.7067], ["F", "4f", 0.498, 0.0136, 0.7255]], "relaxed_in": "r²SCAN", "starting_structure": "a guess, made by putting other elements into another crystal's structure, and relaxing or resizing it with learned potentials"}, "ground_state": {"method": "r²SCAN", "program": "our DFT code", "energy_above_hull_meV_per_atom": 0, "magnetic_order": "none"}, "notes_on_the_results": {"notes": ["The basins leave out 3% of the cell, where the density is under 0.001 electrons per bohr³."]}, "run_times": {"this_property": ["Our DFT code, r²SCAN single point with Bader charges (18 atoms, 150 k-points): 9 s on 16 vCPUs (AMD EPYC)."]}}